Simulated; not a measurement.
{"reaction": "MoCp(CO)(NO) + SiH2Cl2 → MoH(SiHCl2)Cp(CO)(NO)", "what": "Oxidative addition in the gas: the metal inserts into the Si–H bond of SiH2Cl2.", "abbreviations": {"Cp": "cyclopentadienyl, C5H5"}, "about": "One reaction of two uncharged molecules in the gas. The first is a precursor for atomic layer or chemical vapour deposition, a fragment of one or the product of its earlier exchanges, and the other a co-reactant, etchant, by-product or radical that it may meet. Such reactions run where doses overlap, and are only analogues of those on a surface. The reaction was listed by rule, so the same pair may react faster in another way, and its molecules may never have been made. Each is taken as a monomer, though some, such as BH3 and many of Al's, dimerise. Formulas show which atoms are joined, and no multiple bonds.", "method": {"program": "PySCF 2.15.1, in Gaussian basis sets with density fitting. Elements beyond Kr have scalar-relativistic core potentials, and lighter ones no relativity.", "search": "The learned potential OrbMol-v2 searched each molecule's shapes, conformers and spins. It sought the path from random guesses with the bonds half made, and by drawing the free molecules together, and followed each saddle down on both sides. Isomers of one complex are taken to interconvert freely.", "structures": "The lowest few forms of each molecule and the lowest path's saddles were relaxed in ωB97X-D3(BJ), in def2-TZVP with def2-SVP on C and H. So were that path's intermediates, and the reactants' complex and the deepest one where the potential binds them by over 34 kJ/mol, in one whole spin. That functional also gave the harmonic vibrations (by finite differences), the dipoles, the Mayer bond orders and the Hirshfeld charges, whose free atoms are spherical, spin-restricted Hartree–Fock ones. A structure that is marked as repeated is ωB97X-V's instead, as are its vibrations.", "energies": "Single points on those structures in def2-TZVPD, with no counterpoise correction. ωB97M-V is the main method, and each molecule has the spin that is lowest in it. Open shells are unrestricted, and so is a singlet saddle, pair's complex or molecule with a partly filled d shell, where ωB97X-D3(BJ) finds that lower. Those states were tested for stability only in that functional, from which the others start. The d⁰ molecules of Cr, Ru and Os were tested too, unless a doubt says otherwise, but are taken as open shells only where all four functionals prefer that by 8 kJ/mol or more, since exact exchange favours it. Other singlet molecules are restricted and untested. r²SCAN has no exact exchange, and usually puts barriers too low. Spin–orbit coupling is left out, but for the levels of free O, OH and halogen atoms, which are from separate first-order PBE0 runs in our DFT code.", "thermal_terms": "Ideal gases at 1 bar, of rigid rotors with unscaled harmonic vibrations, each in one conformer. The entropy of modes under about 100 cm⁻¹ is damped by Grimme's formula. All the methods share these terms.", "rates": "Transition-state theory from the free reactants over each saddle, with Eckart's tunnelling. That is in series with their meeting, as hard spheres 5 Å across, and with the products' parting, by detailed balance with such a meeting (or for a single product, with its falling apart at kT/h). They're forward rates, in the limit of high pressure, with any complex in a steady state. An error of 10 kJ/mol changes one eightfold at 300 °C. The shared entropies' error can be tenfold too, and isn't in the spread."}, "known_errors": ["Against measurements on small molecules, ωB97M-V missed three of our five marks. Its reaction enthalpies are off by 7 kJ/mol on average (8%) in 27 cases with no transition metal, which passed, and by 20 (24%) in 14 with one, which missed. Its 16 rates of abstraction are off threefold on average, which passed. Its 12 other rates are off twentyfold, and their changes between like cases by 106%, which missed. The worst are its only two of transition metals: Ti(NMe2)4 with NH3 is ten million times too slow, for no known reason, and Fe(CO)4 with H2, which changes spin, 20,000 times too fast. Its 20 activation energies are off by 7 kJ/mol (42%), which missed. In that order CCSD(T), which lacks that Ti case, is off by 6%, 16%, elevenfold, eightfold and 21%. Four more cases have no calculated rate. Nearly all the rates are of silanes and germanes, and none is of Mo, W, Ru, Rh or Ir, nor of an exchange between centres, a silylation, an addition to an oxo or a transfer of O.", "In 47 random cases with a rate, most of them small, a separate search from other random starts gave one over ten times higher in 1 (2%), by 300,000 times, and over ten times lower in 2.", "DFT refines only the potential's lowest saddle for a stage, unless that fails. "], "molecules": {"MoCp(CO)(NO)": {"repeated": "So it was repeated in ωB97X-V, which gave any structure and vibrations here. ", "spin": "singlet", "other_spins_over_it_kJ_mol": {"triplet": {"ωB97M-V": 16.7, "PW6B95-D3(BJ)": 25.8, "PBE0-D3(BJ)": 17.0, "r²SCAN-D4": 19.1}}, "charges_e": ["Mo +0.43"], "dipole_D": 4.11, "symmetry_number": 1}, "SiH2Cl2": {"spin": "singlet", "reacting_bonds": ["Si–H 1.47 Å, order 0.94"], "charges_e": ["Si +0.35"], "dipole_D": 1.23, "symmetry_number": 2}, "MoH(SiHCl2)Cp(CO)(NO)": {"spin": "singlet", "reacting_bonds": ["Mo–Si 2.43 Å, order 0.84", "Mo–H 1.73 Å, order 0.62"], "charges_e": ["Mo +0.34"], "dipole_D": 4.98, "symmetry_number": 1}}, "the_parted_bond_in_the_product": "Si–H 1.90 Å, order 0.28", "reaction_enthalpy_at_298_K_kJ_mol": {"ωB97M-V": -175.7, "PW6B95-D3(BJ)": -171.8, "PBE0-D3(BJ)": -183.0, "r²SCAN-D4": -176.1, "range": "11.2 kJ/mol, 6% of their mean size", "signs": "agree"}, "of_which_zero_point_kJ_mol": 5.8, "reaction_entropy_at_298_K_J_mol_K": -186.0, "ωB97M-V_reaction_free_energy_at_1_bar_kJ_mol": {"100 °C": -105.6, "200 °C": -86.0, "300 °C": -66.6, "400 °C": -47.2}, "paths": [{"whole_spin": "singlet", "tries": 82, "path": "The lowest found. A lower one may exist.", "stages": [{"no_barrier": "On the potential the free reactants can fall together into the product with no barrier. ωB97X-D3(BJ) single points at 24 places on that approach, from +9 to -180 kJ/mol over those molecules in their lowest spins, show none over 4 kJ/mol, though one between two of them wouldn't show, and that functional and basis tend to bind more than ωB97M-V does."}], "lowest_complexes_found": [{"what": "the reactants' complex", "enthalpy_over_the_free_reactants_at_298_K_kJ_mol": {"ωB97M-V": -74.8, "PW6B95-D3(BJ)": -81.2, "PBE0-D3(BJ)": -88.5, "r²SCAN-D4": -88.2, "range": "13.7 kJ/mol, 16% of their mean size", "signs": "agree"}, "entropy_at_298_K_J_mol_K": -181.9, "parting": ["Si–H 1.48 Å, order 0.95"], "forming": ["Mo–Si 2.58 Å, order 0.72", "Mo–H 3.45 Å, order 0.00"], "other_bonds_between_the_two": ["Mo–Cl 2.42 Å, order 0.84", "C–Si 2.57 Å, order 0.18"], "charge_on_the_first_reactants_atoms_e": 0.37}]}], "rates": {"no_saddle": "The methods enter only by the reaction's free energy, so their agreement says nothing of the rate's error.", "°C": [100, 200, 300, 400], "log10_rate_constant_cm3_per_molecule_and_s": {"hard spheres": [-9.6, -9.5, -9.5, -9.4]}, "ωB97M-V_log10_chance_per_collision": [0.0, 0.0, 0.0, 0.0], "ωB97M-V_limited_at_300_°C_by": "the reactants' meeting, so this is only a ceiling, and the need to line up can make the real rate far lower"}, "doubts": ["A single product has to lose its energy in collisions, so at a reactor's low pressure the rate can be far lower, or the product may fall apart in another way."], "notes_on_the_results": {"doubts": ["In the product the parted bond is only 0.43 Å longer than it was, so some of it remains, as a bridge or as in a σ complex."]}, "run_times": ["search over shapes, conformers and spins, with the learned potential OrbMol-v2, 3 runs (5 to 20 atoms): 13 to 193 s each on 4 vCPUs (AMD EPYC, Intel Xeon).", "ωB97X-D3(BJ) relaxations and vibrations, and single points in four functionals, in PySCF (15 atoms): 5,274 s on 8 vCPUs (AMD EPYC).", "ωB97X-D3(BJ) relaxations and vibrations, and single points in four functionals, in PySCF (5 atoms): 66 s on 4 vCPUs (AMD EPYC).", "ωB97X-D3(BJ) relaxations and vibrations, and single points in four functionals, in PySCF (20 atoms): 5,300 s on 16 vCPUs (AMD EPYC).", "search for a reaction's path, with the learned potential OrbMol-v2 (20 atoms): 515 s on 16 vCPUs (Intel Xeon).", "ωB97X-D3(BJ) single points along a path, in PySCF (20 atoms): 2,443 s on 16 vCPUs (Intel Xeon).", "ωB97X-D3(BJ) relaxation of a complex, its vibrations, and single points in four functionals, in PySCF (20 atoms): 3,551 s on 16 vCPUs (AMD EPYC).", "ωB97X-V relaxations and vibrations, and single points in four functionals, in PySCF (15 atoms): 2,384 s on 32 vCPUs (AMD EPYC)."]}